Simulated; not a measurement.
{"formula": "Zr5Ge3Si", "space_group": "P6_3/mcm", "property": "plasma frequency and Fermi velocity", "method": {"name": "r²SCAN", "program": "The DFT code and BoltzTraP2 26.3.1", "known_error": "In our tests on 28 metals, its plasma frequencies missed the measured ones by 13% in the median and were mostly too high, most of all in the magnets Fe and FeSn, at 1.7 and 2.6 times the measured."}, "notes": ["BoltzTraP2 interpolated the bands from 6336 irreducible k-points. The sums over the Fermi surface are at 300 K, without spin–orbit coupling. The plasma frequency is Drude's, unscreened. All electrons are taken to have one mean free path λ, which isn't calculated. Correlations that make electrons heavier are left out."], "values": {"plasma_frequency_eV": 3.11, "rms_fermi_velocity_1e5_m_per_s": 4.0, "resistivity_times_mean_free_path_1e-16_ohm_m2": 21.6, "lowest_plasma_frequency_eV": 2.32, "highest_plasma_frequency_eV": 4.28, "resistivity_times_mean_free_path_along_best_axis_1e-16_ohm_m2": 12.7, "resistivity_times_mean_free_path_along_worst_axis_1e-16_ohm_m2": 32.9}, "structure": {"cell": {"a": 8.303, "c": 5.692}, "sites": [["Zr", "4d", "1/3", "2/3", 0], ["Zr", "6g", 0.2677, 0, 0.25], ["Ge", "6g", 0.6079, 0, 0.25], ["Si", "2b", 0, 0, 0]], "relaxed_in": "r²SCAN", "starting_structure": "a guess, made by putting other elements into another crystal's structure, and relaxing or resizing it with learned potentials"}, "ground_state": {"method": "r²SCAN", "program": "dft", "energy_above_hull_meV_per_atom": 41, "magnetic_order": "none"}, "notes_on_the_results": {"notes": ["The plasma frequency is 2.32 eV in the ab plane and 4.28 along c, with a root mean square of 3.11. On their own k-mesh, these sums have 0.44 states per eV and atom at the Fermi level.", "The resistivity times λ is 32.9 × 10⁻¹⁶ Ω m² in the ab plane and 12.7 along c, with a harmonic mean of 21.6."]}, "run_times": {"this_property": ["r²SCAN single point with band energies, 18 runs (18 atoms, 175 k-points): from 14 s (bands at 70 k-points) to 2.7 min (bands at 1,267 k-points) on 16 vCPUs, summing to 20 min.", "BoltzTraP2, band interpolation and Boltzmann transport, 6 runs (18 atoms, 9 bands): from 3 s (35 irreducible k-points) to 50 s (2,400 irreducible k-points) on 4 vCPUs (Intel Xeon), summing to 73 s.", "BoltzTraP2, band interpolation and Boltzmann transport (18 atoms, 9 bands, 6,336 irreducible k-points): 4.9 min on 32 vCPUs (AMD EPYC).", "Together these used 8.0 vCPU-hours."]}}